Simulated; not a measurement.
{"formula": "Ra4PbO5", "space_group": "I4", "property": "effective masses", "method": {"name": "r²SCAN without spin–orbit coupling or phonons, as the bare bands' conductivity masses, averaged over each edge's carriers at 300 K", "program": "The DFT code and BoltzTraP2 26.3.1", "known_error": "In our tests against HSE06 with spin–orbit coupling, r²SCAN's mean masses were 8% off for the electrons of 12 semiconductors and 13% off for the holes of nine, which were mostly too light."}, "notes": ["A carrier's mass is the harmonic mean over directions.", "The distance to the next band is the least at one k-point, among the states within 0.1 eV of the edge.", "Spin–orbit coupling on its heavy atoms can change the masses markedly.", "Coordinates of k are in the reciprocal axes of the conventional cell.", "The remaining notes are on the crystal's structure and ground state.", "Nearly all the compounds of Ra from which the hull is built are copies of like elements' compounds, so a missing competing phase is likelier than usual.", "The gap in r²SCAN is typically 20 to 30% too narrow, by our tests."], "caution": "The crystal's structure or ground state is in some doubt; see the notes after the results.", "values": {"electron_mass_mₑ": 0.77, "electron_masses_by_direction_mₑ": {"in the ab plane": 0.97, "along c": 0.54}, "electron_density_of_states_mass_mₑ": 1.4, "effective_density_of_conduction_states_at_300_K_per_cm3": 3.9e+19, "conduction_bottom_at": "zone-boundary point k = (0.5, 0.5, 0)", "distance_to_the_next_conduction_band_eV": 0.32, "hole_mass_mₑ": 2.9, "hole_masses_by_direction_mₑ": {"in the ab plane": 9.8, "along c": 1.2}, "hole_density_of_states_mass_mₑ": 7.6, "effective_density_of_valence_states_at_300_K_per_cm3": 5.2e+20, "valence_top_at": "zone-boundary point k = (0.5, 0, 0.5)", "distance_to_the_next_valence_band_eV": 0.44}, "structure": {"cell": {"a": 8.811, "c": 5.767}, "sites": [["Ra", "8c", 0.1047, 0.2969, 0], ["Pb", "2a", 0, 0, 0.4949], ["O", "2a", 0, 0, 0.1241], ["O", "8c", 0.0941, 0.2979, 0.4991]], "relaxed_in": "r²SCAN", "starting_structure": "a guess, made by putting other elements into another crystal's structure, with its cell estimated from like compounds, by learned potentials and a fit to DFT's volumes"}, "ground_state": {"method": "r²SCAN", "program": "dft", "energy_above_hull_meV_per_atom": 32, "magnetic_order": "none"}, "notes_on_the_results": {"notes": ["The remaining notes are on the crystal's structure and ground state.", "The crystal's relaxation moved far from the starting structure."]}, "run_times": {"this_property": ["r²SCAN single point with band energies (10 atoms, 45 k-points, bands at 42 k-points): 49 s on 4 vCPUs (Intel Xeon).", "r²SCAN single point with band energies, 4 runs (10 atoms, 45 k-points): from 27 s (bands at 271 k-points) to 73 s (bands at 320 k-points) on 16 vCPUs (Intel Xeon), summing to 2.8 min.", "BoltzTraP2, band interpolation and Boltzmann transport (10 atoms, 7 bands, 532 irreducible k-points): 6 s on 4 vCPUs (Intel Xeon).", "Together these used 48 vCPU-minutes."]}}